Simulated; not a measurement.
{"material": "F-43m BAs(110) on Fm-3m CaF₂(111)", "family": "junctions of semiconductors and insulators", "design": {"substrate": "CaF2", "film": "BAs", "fit": 1}, "method": "One abrupt interface between two stoichiometric slabs in vacuum, at 0 K, with the film strained to the substrate. Indices are on the axes of each space group's standard setting. Each crystal was relaxed beforehand in r²SCAN+rVV10 in VASP. The learned potential PET-MAD ranked its faces and endings, and with D3 chose the arrangement, and but for magnetic metals and some other magnets set the film's thinning and inner displacements and each slab's far face, which DFT holds as they are. r²SCAN+rVV10 in our DFT code (PAW, 480 eV, dipole correction) relaxed up to 6 Å on each side of the interface, and the same atoms of each slab alone, for up to three pairs of endings. The values are those of the pair with the highest work of separation less the cost of its two cuts, which is the potential's less what the bare slabs gain in DFT. Band edges are those of the unstrained bulk crystals in HSE06, plus any spin–orbit shift from r²SCAN in VASP, lined up by the atoms' potentials in each slab's middle, and followed to the interface along any field there.", "check_against_measurements": {"summary": "The valence offsets were compared with published measurements on 103 pairs, whatever face was measured, and the conduction offsets on 40, many of them derived from measured gaps. They were 0.91 and 0.93 eV off (root mean square). Half of the valence offsets were within 0.38 eV, but 19 missed by over 1 eV, and the worst by 3.9 eV. Sorted afterwards, those with a face that is said to be made neutral by a partly filled plane, or with a warning of a field, did no better than predicting no change, and those with a gap of over 6 eV were about 1.2 eV off. The work and the dipole are unchecked. About a fifth of the library was added after this comparison: most of its magnets, ordered alloys and semimetals, every crystal of over 24 atoms, and those with Pr, Nd or a noble gas.", "properties": {"valence offset": {"bar": "missed, with a mean error in a change of 0.92 eV, against a bar of 0.35 and 1.76 for predicting no change", "least_change_taken_as_resolved": "0.95 eV"}, "conduction offset": {"bar": "missed, with a mean error in a change of 0.70 eV, against a bar of 0.35 and 1.42 for predicting no change", "least_change_taken_as_resolved": "0.95 eV"}}}, "known_limit": "Our DFT code often warns that a k-mesh, which is shifted off Γ, lacks the crystal's symmetry. For 107 bulk crystals with that warning, the HSE06 gaps were within 0.1 eV of VASP's. Its effect on the slabs is untested.", "warnings": ["Nothing tests how far the two crystals would react in time, or whether this interface could be grown. Other faces, endings or oxygen contents can give very different values."], "caution": "Some of these results are doubtful; see the notes after them.", "substrate": {"formula": "CaF2", "space_group": "Fm-3m", "lattice_lengths_A": [5.427, 5.427, 5.427], "face": "(111)", "cells_in_the_ending": 1, "outer_planes_before_relaxing": "F, Ca at 0.8 Å, F at 1.6 Å", "on_the_relaxed_bare_face": "each element's outermost atom lies at a depth of 0.0 Å for F and 0.8 Å for Ca", "hse06_gap_eV": 9.49, "r2scan_rvv10_gap_without_spin_orbit_coupling_eV": 7.94, "spin_orbit_coupling_included": false, "bare_ionisation_energy_eV": 9.65, "bare_electron_affinity_eV": 0.16}, "film": {"formula": "BAs", "space_group": "F-43m", "lattice_lengths_A": [4.78, 4.78, 4.78], "face": "(110)", "cells_in_the_ending": 1, "outer_planes_before_relaxing": "BAs, BAs at 1.7 Å", "on_the_relaxed_bare_face": "each element's outermost atom lies at a depth of 0.0 Å for As and 0.5 Å for B", "note": "The lattice lengths are the unstrained crystal's, and the bare levels the strained film's.", "hse06_gap_eV": 1.75, "r2scan_rvv10_gap_without_spin_orbit_coupling_eV": 1.34, "spin_orbit_coupling_included": true, "bare_ionisation_energy_eV": 5.4, "bare_electron_affinity_eV": 3.65}, "fit": "4 cells of BAs(110) on 5 of CaF₂(111), with [1-10] along [1-21], in 63.8 Å² and 202 atoms; the film is strained by +0.3% and −1.7% in the plane and +0.1% along its normal", "values": {"valence_offset_eV": 6.17, "conduction_offset_eV": -1.57, "work_of_separation_J_per_m2": 0.63, "shortest_distance_across_A": 1.47, "interface_dipole_eV": 1.92, "alignment": "straddling (type I), with the lower conduction edge in BAs and the higher valence edge in BAs"}, "standard_errors": {}, "definitions": {"valence_offset_eV": "The film's valence edge less the substrate's.", "conduction_offset_eV": "The film's conduction edge less the substrate's.", "work_of_separation_J_per_m2": "The energy to part the interface into two relaxed slabs, with the film still strained.", "shortest_distance_across_A": "The shortest distance between an atom of the substrate and one of the film.", "interface_dipole_eV": "How far joining raises the film's levels against the substrate's, from where a common vacuum level puts them."}, "search": ["the learned potential PET-MAD, with D3's dispersion, relaxed 32 placings, and has a work of separation of 0.85 J/m² for this one", "CaF₂ ends, before relaxing and in one cell of its face, in F, Ca at 0.8 Å, F at 1.6 Å", "BAs ends, before relaxing and in one cell of its face, in BAs, BAs at 1.7 Å"], "other_endings": [], "bonding": "shortest distance across 1.47 Å (B–F, the film's atom first); contacts within 1.17 times their covalent radii and 0.7 Å of both atoms' shortest: B–F 3.1 per nm² at 1.47–1.49 Å, As–Ca 6.3 per nm² at 2.99–3.25 Å", "structure": {"cell_A": [[0.0, 6.647, 0.0], [-9.593, -3.323, 0.0], [0.0, 0.0, 56.0]], "symbols": "F Ca F F Ca F F Ca F F Ca F F Ca F F Ca F F Ca F F Ca F F Ca F F Ca F F Ca F F Ca F F Ca F F Ca F F Ca F F Ca F F Ca F F Ca F F Ca F F Ca F F Ca F F Ca F F Ca F F Ca F F Ca F F Ca F F Ca F F Ca F F Ca F F Ca F B As B As B As B As B As B As B As B As B As B As B As B As B As B As B As B As B As B As B As B As B As B As B As B As B As B As B As B As B As B As B As B As B As B As B As B As B As B As B As B As B As B As B As B As B As B As B As B As B As B As B As B As B As B As B As B As", "substrate_atoms": 90, "positions_from_the_learned_potential_A": [[-7.67, 0.0, 7.22], [-5.75, 1.11, 8.03], [-7.67, 2.22, 8.82], [-5.76, 1.11, 10.36], [-7.68, 2.21, 11.14], [-7.67, -0.0, 11.93], [-7.67, 2.22, 13.5], [-7.67, 0.0, 14.28], [-5.76, 1.11, 15.07], [-7.67, 0.0, 16.63], [-5.76, 1.11, 17.42], [-7.67, 2.22, 18.2], [-5.74, 1.11, 19.82], [-7.67, 2.19, 20.52], [-7.7, -0.12, 21.38], [-7.74, 2.07, 22.83], [-7.93, -0.05, 23.71], [-4.62, 1.48, 25.53], [-3.83, 0.0, 7.22], [-1.92, 1.11, 8.03], [-3.83, 2.22, 8.82], [-1.92, 1.11, 10.36], [-3.84, 2.21, 11.14], [-3.84, -0.0, 11.93], [-3.84, 2.22, 13.5], [-3.84, 0.0, 14.28], [-1.92, 1.11, 15.07], [-3.84, 0.0, 16.63], [-1.92, 1.11, 17.42], [-3.84, 2.22, 18.2], [-1.95, 1.14, 19.83], [-3.83, 2.22, 20.56], [-3.89, -0.09, 21.44], [-3.56, 2.1, 23.02], [-3.75, 0.01, 23.8], [-9.44, -1.93, 25.51], [-5.75, 3.33, 7.22], [-3.84, 4.43, 8.03], [-5.75, -1.11, 8.82], [-3.84, 4.43, 10.36], [-5.76, -1.11, 11.14], [-5.76, 3.32, 11.93], [-5.76, -1.11, 13.5], [-5.76, 3.32, 14.28], [-3.84, 4.43, 15.07], [-5.76, 3.32, 16.63], [-3.84, 4.43, 17.42], [-5.76, -1.11, 18.2], [-3.85, 4.43, 19.77], [-5.77, -1.12, 20.5], [-5.68, 3.35, 21.44], [-5.82, 0.56, 23.43], [-5.72, 2.91, 23.65], [-4.13, 4.49, 24.01], [-9.59, -3.32, 7.22], [-7.67, -2.22, 8.03], [-9.59, -1.11, 8.82], [-7.67, -2.22, 10.36], [-0.0, 2.21, 11.14], [-9.59, 3.32, 11.93], [-9.59, -1.11, 13.5], [0.0, 0.0, 14.28], [-7.67, -2.22, 15.07], [0.0, 0.0, 16.63], [-7.67, -2.22, 17.42], [-9.59, -1.11, 18.2], [-7.64, -2.25, 19.78], [-0.01, 2.22, 20.53], [-9.56, -3.3, 21.31], [-0.3, 2.2, 22.99], [-9.34, 3.35, 23.61], [-7.32, -2.15, 23.58], [-1.91, 3.33, 7.22], [-9.59, 1.11, 8.03], [-1.91, 5.54, 8.82], [-9.59, 1.11, 10.36], [-1.92, 5.54, 11.14], [-1.92, 3.32, 11.93], [-1.92, 5.54, 13.5], [-1.92, 3.32, 14.28], [-9.59, 1.11, 15.07], [-1.92, 3.32, 16.63], [0.0, 4.43, 17.42], [-1.92, 5.54, 18.2], [-9.59, 1.11, 19.8], [-1.93, 5.58, 20.51], [-1.95, 3.46, 21.36], [-1.82, 5.82, 22.99], [-1.99, 3.63, 23.64], [-0.03, 4.55, 24.52], [-8.12, 3.04, 48.25], [-9.13, -1.94, 48.78], [-5.44, 4.71, 46.95], [-6.63, 3.05, 46.93], [-7.84, 3.05, 45.23], [-9.05, -1.94, 45.24], [-0.64, 1.38, 43.55], [-6.65, 3.05, 43.55], [-7.84, 3.05, 41.86], [-9.04, -1.94, 41.86], [-0.64, 1.38, 40.17], [-6.65, 3.05, 40.17], [-7.84, 3.05, 38.48], [-9.04, -1.94, 38.48], [-5.44, 4.71, 36.78], [-6.65, 3.05, 36.78], [-7.84, 3.05, 35.09], [-9.04, -1.94, 35.09], [-0.64, 1.38, 33.4], [-6.65, 3.05, 33.4], [-7.84, 3.05, 31.71], [-9.04, -1.94, 31.71], [-0.64, 1.38, 30.03], [-6.65, 3.04, 30.02], [-7.85, 3.06, 28.32], [-9.05, -1.94, 28.35], [-0.68, 1.38, 26.71], [-6.72, 3.04, 26.58], [-3.32, 3.04, 48.25], [-4.33, 4.71, 48.78], [-0.65, 4.71, 46.95], [-1.83, 3.05, 46.93], [-3.05, 3.05, 45.23], [-4.25, 4.71, 45.24], [-5.44, 4.71, 43.55], [-1.85, 3.05, 43.55], [-3.04, 3.05, 41.86], [-4.25, 4.71, 41.86], [-5.44, 4.71, 40.17], [-1.85, 3.05, 40.17], [-3.04, 3.05, 38.48], [-4.25, 4.71, 38.48], [-0.64, 4.71, 36.78], [-1.85, 3.05, 36.78], [-3.04, 3.05, 35.09], [-4.25, 4.71, 35.09], [-5.44, 4.71, 33.4], [-1.85, 3.05, 33.4], [-3.04, 3.05, 31.71], [-4.25, 4.71, 31.71], [-5.45, 4.71, 30.03], [-1.85, 3.05, 30.02], [-3.05, 3.03, 28.33], [-4.23, 4.71, 28.33], [-5.72, -1.93, 26.97], [-1.93, 3.03, 26.6], [-8.12, -0.28, 48.25], [-9.13, 1.38, 48.78], [-5.44, 1.38, 46.95], [-6.63, -0.28, 46.93], [-7.84, -0.28, 45.23], [-9.05, 1.39, 45.24], [-0.64, 4.71, 43.55], [-6.65, -0.28, 43.55], [-7.84, -0.28, 41.86], [-9.04, 1.38, 41.86], [-0.64, 4.71, 40.17], [-6.65, -0.28, 40.17], [-7.84, -0.28, 38.48], [-9.04, 1.38, 38.48], [-5.44, 1.38, 36.78], [-6.65, -0.28, 36.78], [-7.84, -0.28, 35.09], [-9.04, 1.38, 35.09], [-0.64, 4.71, 33.4], [-6.65, -0.28, 33.4], [-7.84, -0.28, 31.71], [-9.04, 1.38, 31.71], [-0.64, 4.71, 30.02], [-6.66, -0.27, 30.02], [-7.84, -0.29, 28.32], [-9.02, 1.39, 28.31], [-0.92, 4.71, 26.95], [-6.7, -0.26, 26.56], [-3.32, -0.28, 48.25], [-4.33, 1.38, 48.78], [-0.65, 1.38, 46.95], [-1.83, -0.28, 46.93], [-3.05, -0.28, 45.23], [-4.25, 1.39, 45.24], [-5.44, 1.38, 43.55], [-1.85, -0.28, 43.55], [-3.04, -0.28, 41.86], [-4.25, 1.38, 41.86], [-5.44, 1.38, 40.17], [-1.85, -0.28, 40.17], [-3.04, -0.28, 38.48], [-4.25, 1.38, 38.48], [-0.64, 1.38, 36.78], [-1.85, -0.28, 36.78], [-3.04, -0.28, 35.09], [-4.25, 1.38, 35.09], [-5.44, 1.38, 33.4], [-1.85, -0.28, 33.4], [-3.04, -0.28, 31.71], [-4.25, 1.38, 31.71], [-5.45, 1.38, 30.03], [-1.85, -0.28, 30.01], [-3.04, -0.27, 28.32], [-4.25, 1.38, 28.37], [-5.46, 1.4, 26.73], [-1.95, -0.27, 26.55]], "relaxed_positions_A": [[-7.67, 0.0, 7.22], [-5.75, 1.11, 8.03], [-7.67, 2.22, 8.82], [-5.76, 1.11, 10.36], [-7.68, 2.21, 11.14], [-7.67, -0.0, 11.93], [-7.67, 2.22, 13.5], [-7.67, 0.0, 14.28], [-5.76, 1.11, 15.07], [-7.67, 0.0, 16.63], [-5.76, 1.11, 17.42], [-7.67, 2.22, 18.2], [-5.75, 1.1, 19.78], [-7.66, 2.19, 20.53], [-7.72, -0.09, 21.31], [-7.74, 2.05, 22.82], [-7.93, -0.07, 23.68], [-4.65, 1.51, 25.42], [-3.83, 0.0, 7.22], [-1.92, 1.11, 8.03], [-3.83, 2.22, 8.82], [-1.92, 1.11, 10.36], [-3.84, 2.21, 11.14], [-3.84, -0.0, 11.93], [-3.84, 2.22, 13.5], [-3.84, 0.0, 14.28], [-1.92, 1.11, 15.07], [-3.84, 0.0, 16.63], [-1.92, 1.11, 17.42], [-3.84, 2.22, 18.2], [-1.93, 1.13, 19.78], [-3.82, 2.2, 20.56], [-3.87, -0.08, 21.35], [-3.55, 2.08, 22.94], [-3.76, 0.01, 23.79], [-9.44, -1.87, 25.43], [-5.75, 3.33, 7.22], [-3.84, 4.43, 8.03], [-5.75, -1.11, 8.82], [-3.84, 4.43, 10.36], [-5.76, -1.11, 11.14], [-5.76, 3.32, 11.93], [-5.76, -1.11, 13.5], [-5.76, 3.32, 14.28], [-3.84, 4.43, 15.07], [-5.76, 3.32, 16.63], [-3.84, 4.43, 17.42], [-5.76, -1.11, 18.2], [-3.86, 4.43, 19.74], [-5.77, -1.11, 20.56], [-5.68, 3.31, 21.37], [-5.8, 0.51, 23.22], [-5.72, 2.89, 23.6], [-4.14, 4.5, 23.79], [-9.59, -3.32, 7.22], [-7.67, -2.22, 8.03], [-9.59, -1.11, 8.82], [-7.67, -2.22, 10.36], [-0.0, 2.21, 11.14], [-9.59, 3.32, 11.93], [-9.59, -1.11, 13.5], [0.0, 0.0, 14.28], [-7.67, -2.22, 15.07], [0.0, 0.0, 16.63], [-7.67, -2.22, 17.42], [-9.59, -1.11, 18.2], [-7.64, -2.24, 19.75], [-0.02, 2.22, 20.54], [-9.55, -3.31, 21.27], [-0.3, 2.19, 22.9], [-9.35, 3.35, 23.6], [-7.31, -2.15, 23.37], [-1.91, 3.33, 7.22], [-9.59, 1.11, 8.03], [-1.91, 5.54, 8.82], [-9.59, 1.11, 10.36], [-1.92, 5.54, 11.14], [-1.92, 3.32, 11.93], [-1.92, 5.54, 13.5], [-1.92, 3.32, 14.28], [-9.59, 1.11, 15.07], [-1.92, 3.32, 16.63], [0.0, 4.43, 17.42], [-1.92, 5.54, 18.2], [-9.59, 1.11, 19.75], [-1.93, 5.59, 20.52], [-1.94, 3.45, 21.3], [-1.83, 5.84, 22.91], [-2.0, 3.63, 23.59], [-0.05, 4.53, 24.39], [-8.12, 3.07, 48.2], [-9.13, -1.92, 48.74], [-5.44, 4.73, 46.9], [-6.63, 3.07, 46.88], [-7.84, 3.07, 45.18], [-9.05, -1.92, 45.2], [-0.64, 1.4, 43.51], [-6.65, 3.07, 43.51], [-7.84, 3.07, 41.81], [-9.05, -1.92, 41.81], [-0.64, 1.4, 40.12], [-6.65, 3.07, 40.12], [-7.84, 3.07, 38.43], [-9.05, -1.92, 38.43], [-5.44, 4.73, 36.74], [-6.65, 3.07, 36.74], [-7.84, 3.07, 35.04], [-9.05, -1.92, 35.04], [-0.64, 1.4, 33.35], [-6.65, 3.07, 33.35], [-7.84, 3.07, 31.66], [-9.05, -1.92, 31.66], [-0.65, 1.41, 29.97], [-6.65, 3.06, 29.96], [-7.86, 3.08, 28.29], [-9.05, -1.92, 28.29], [-0.68, 1.41, 26.64], [-6.74, 3.06, 26.5], [-3.32, 3.07, 48.2], [-4.33, 4.73, 48.74], [-0.65, 4.73, 46.9], [-1.83, 3.07, 46.88], [-3.05, 3.07, 45.18], [-4.25, 4.73, 45.2], [-5.44, 4.73, 43.51], [-1.85, 3.07, 43.51], [-3.04, 3.07, 41.81], [-4.25, 4.73, 41.81], [-5.44, 4.73, 40.12], [-1.85, 3.07, 40.12], [-3.04, 3.07, 38.43], [-4.25, 4.73, 38.43], [-0.64, 4.73, 36.74], [-1.85, 3.07, 36.74], [-3.04, 3.07, 35.04], [-4.25, 4.73, 35.04], [-5.44, 4.73, 33.35], [-1.85, 3.07, 33.35], [-3.04, 3.07, 31.66], [-4.25, 4.73, 31.66], [-5.46, 4.73, 29.98], [-1.85, 3.07, 29.97], [-3.05, 3.06, 28.29], [-4.23, 4.73, 28.28], [-5.72, -1.92, 26.94], [-1.94, 3.05, 26.52], [-8.12, -0.26, 48.2], [-9.13, 1.4, 48.74], [-5.44, 1.4, 46.9], [-6.63, -0.26, 46.88], [-7.84, -0.26, 45.18], [-9.05, 1.41, 45.2], [-0.64, 4.73, 43.51], [-6.65, -0.26, 43.51], [-7.84, -0.26, 41.81], [-9.05, 1.41, 41.81], [-0.64, 4.73, 40.12], [-6.65, -0.26, 40.12], [-7.84, -0.26, 38.43], [-9.05, 1.41, 38.43], [-5.44, 1.4, 36.74], [-6.65, -0.26, 36.74], [-7.84, -0.26, 35.04], [-9.05, 1.41, 35.04], [-0.64, 4.73, 33.35], [-6.65, -0.26, 33.35], [-7.84, -0.26, 31.66], [-9.05, 1.41, 31.66], [-0.65, 4.73, 29.98], [-6.65, -0.25, 29.96], [-7.84, -0.27, 28.27], [-9.03, 1.41, 28.28], [-0.92, 4.73, 26.92], [-6.7, -0.23, 26.48], [-3.32, -0.26, 48.2], [-4.33, 1.4, 48.74], [-0.65, 1.4, 46.9], [-1.83, -0.26, 46.88], [-3.05, -0.26, 45.18], [-4.25, 1.41, 45.2], [-5.44, 1.4, 43.51], [-1.85, -0.26, 43.51], [-3.04, -0.26, 41.81], [-4.25, 1.41, 41.81], [-5.44, 1.4, 40.12], [-1.85, -0.26, 40.12], [-3.04, -0.26, 38.43], [-4.25, 1.41, 38.43], [-0.64, 1.4, 36.74], [-1.85, -0.26, 36.74], [-3.04, -0.26, 35.04], [-4.25, 1.41, 35.04], [-5.44, 1.4, 33.35], [-1.85, -0.26, 33.35], [-3.04, -0.26, 31.66], [-4.25, 1.41, 31.66], [-5.44, 1.4, 29.98], [-1.85, -0.26, 29.96], [-3.04, -0.25, 28.27], [-4.25, 1.4, 28.3], [-5.47, 1.43, 26.67], [-1.93, -0.25, 26.46]], "largest_force_eV_per_A": 0.05}, "notes_on_the_results": {"warnings": ["The joined cell has rearranged, moving an atom of F in CaF₂ by 2.3 Å, and another search could end elsewhere."]}, "run_times": ["structure search with the learned potential PET-MAD and D3 (202 atoms): 579 s on 16 vCPUs (AMD EPYC).", "r²SCAN+rVV10 potentials and edges of a bulk crystal in our DFT code, 2 runs (2 to 3 atoms): 4 to 9 s each on 16 vCPUs (AMD EPYC, Intel Xeon).", "HSE06 band edges of a bulk crystal in our DFT code, 2 runs (2 to 3 atoms): 5 to 8 s each on 16 vCPUs (Intel Xeon).", "r²SCAN+rVV10 relaxation of a slab in our DFT code, 3 runs (90 to 202 atoms): 102 to 1,348 s each on 16 vCPUs (AMD EPYC).", "r²SCAN+rVV10 single point of a slab in our DFT code, 3 runs (90 to 202 atoms): 50 to 178 s each on 16 vCPUs (AMD EPYC)."]}